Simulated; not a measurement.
{"formula": "K3CaIr2O9", "space_group": "P6_3/mmc", "property": "Bader charges", "method": {"name": "r²SCAN, with Bader's analysis of the density", "program": "our DFT code", "known_error": "In our tests on over 100 crystals, our DFT code's and VASP's mean charges of an element differed by 0.01 e in the median, and by about 0.3 e at most, in perchlorates, where our DFT code's match a calculation with all the electrons."}, "notes": ["A Bader charge is not an oxidation state: in a salt it's usually smaller, and in an alloy it also counts how the atoms share the space.", "Our own script averages the atoms' charges, and gives any maximum of the density on a bond between two like atoms of a non-metal or metalloid to those atoms.", "Electrons between the atoms, as in an electride, count as an atom's unless the density has a maximum there.", "The values leave out spin–orbit coupling.", "The remaining notes are on the crystal's structure and ground state.", "The ground state's two gaps alone don't show whether spin–orbit coupling has inverted the bands.", "Without a U, r²SCAN can turn an insulating oxide or halide with moments into a metal.", "The magnetic orders were compared without spin–orbit coupling, which is strong on Ir, and can change which is lowest.", "r²SCAN can give a metal moments that are too large, or that the real one lacks, and can choose the wrong order."], "values": {"mean_charges_e": {"K": 0.88, "Ca": 1.61, "Ir": 2.31, "O": -0.98}, "mean_basin_volumes_Å3": {"K": 18.9, "Ca": 11.3, "Ir": 10.5, "O": 14.9}}, "structure": {"cell": {"a": 5.967, "c": 14.483}, "sites": [["K", "2b", 0, 0, 0.25], ["K", "4f", "1/3", "2/3", 0.1073], ["Ca", "2a", 0, 0, 0], ["Ir", "4f", "1/3", "2/3", 0.6541], ["O", "6h", 0.5265, 0.053, 0.25], ["O", "12k", 0.1803, 0.3606, 0.5898]], "relaxed_in": "r²SCAN", "starting_structure": "a guess, made by putting other elements into another crystal's structure, and relaxing or resizing it with learned potentials"}, "ground_state": {"method": "r²SCAN", "program": "our DFT code", "energy_above_hull_meV_per_atom": 0, "magnetic_order": "antiferromagnetic"}, "notes_on_the_results": {"notes": ["The remaining notes are on the crystal's structure and ground state.", "The crystal's relaxation began in space group C2/c with 30 atoms in the primitive cell, and ended within 0.03 Å of the higher symmetry of space group P6_3/mmc."]}, "run_times": {"this_property": ["Our DFT code, r²SCAN single point with Bader charges (30 atoms, 240 k-points, spin-polarised): 4.7 min on 16 vCPUs (Intel Xeon)."]}}